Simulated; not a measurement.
{"reaction": "HCl + Si(OH)(OSiH3)3 → H2O + SiCl(OSiH3)3", "site": "Si(OH)(OSiH3)3 stands for a lone silanol. The surface is silica.", "what": "Exchange. It breaks H–Cl and Si–O, and makes H–O and Si–Cl.", "about": "In area-selective deposition, unwanted growth often starts at a few sites or flaws of the surface that should stay bare. This is one first reaction at such a site, of a precursor, a fragment of one, an inhibitor, a co-reactant or a by-product. The second reactant is a small molecule that stands for one site of a surface, and its other groups only cap the bonds that would go on into the solid. It's free in the gas, so it lacks the solid's stiffness, crowding and neighbouring sites, and a cap that bends round and binds can set a value or a trend. Each molecule is taken as a monomer, though some dimerise, as many of Al's do. The entropies and rates are those of two free molecules, so they don't give a chance of sticking to a surface. The reaction was listed by rule, so the same pair may react faster in another way, and its molecules may never have been made. A complex may be held by a cap, and needn't be the lowest. Formulas show which atoms were joined at the start, and no multiple bonds.", "method": {"program": "PySCF 2.15.1, in Gaussian basis sets with density fitting. Elements beyond Kr have scalar-relativistic core potentials, and lighter ones no relativity.", "search": "The learned potential OrbMol-v2 searched each molecule's shapes, conformers and spins. It sought the path from random guesses with the bonds half made, and by drawing the free molecules together, and followed each saddle down on both sides. Isomers of one complex are taken to interconvert freely.", "structures": "The lowest few forms of each molecule and the lowest path's saddles were relaxed in ωB97X-D3(BJ), in def2-TZVP with def2-SVP on C and H. So were that path's intermediates, and the reactants' complex and the deepest one where the potential binds them by over 34 kJ/mol, in one whole spin. That functional also gave the harmonic vibrations (by finite differences), the dipoles, the Mayer bond orders and the Hirshfeld charges, whose free atoms are spherical, spin-restricted Hartree–Fock ones.", "energies": "Single points on those structures in def2-TZVPD, with no counterpoise correction. ωB97M-V is the main method, and each molecule has the spin that is lowest in it. Open shells are unrestricted, and so is a singlet saddle, pair's complex or molecule with a partly filled d shell, where ωB97X-D3(BJ) finds that lower. Those states were tested for stability only in that functional, from which the others start. The d⁰ molecules of Cr, Ru and Os were tested too, unless a doubt says otherwise, but are taken as open shells only where all four functionals prefer that by 8 kJ/mol or more, since exact exchange favours it. Other singlet molecules are restricted and untested. r²SCAN has no exact exchange, and usually puts barriers too low. Spin–orbit coupling is left out, but for the levels of free O, OH and halogen atoms, which are from separate first-order PBE0 runs in our DFT code.", "CCSD(T)": "On restricted Hartree–Fock orbitals with a frozen core, in def2-TZVPP, plus MP2's change on going to def2-QZVPP. It isn't extrapolated to a complete basis. Transition metals' outer s and p shells, and the d shells of Ga to Br and In to I, are correlated in these valence bases with no counterpoise correction, which overbinds their saddles and complexes (by up to 26 kJ/mol, or 39%, in a few tests in MP2).", "thermal_terms": "Ideal gases at 1 bar, of rigid rotors with unscaled harmonic vibrations, each in one conformer. The entropy of modes under about 100 cm⁻¹ is damped by Grimme's formula. All the methods share these terms.", "rates": "Transition-state theory from the free reactants over each saddle, with Eckart's tunnelling. That is in series with their meeting, as hard spheres 5 Å across, and with the products' parting, by detailed balance with such a meeting (or for a single product, with its falling apart at kT/h). They're forward rates, in the limit of high pressure, with any complex in a steady state. An error of 10 kJ/mol changes one eightfold at 300 °C. The shared entropies' error can be tenfold too, and isn't in the spread."}, "known_errors": ["Against measurements on small molecules, ωB97M-V missed three of our five marks. Its reaction enthalpies are off by 7 kJ/mol on average (8%) in 27 cases with no transition metal, which passed, and by 20 (24%) in 14 with one, which missed. Its 16 rates of abstraction are off threefold on average, which passed. Its 12 other rates are off twentyfold, and their changes between like cases by 106%, which missed. The worst are its only two of transition metals: Ti(NMe2)4 with NH3 is ten million times too slow, for no known reason, and Fe(CO)4 with H2, which changes spin, 20,000 times too fast. Its 20 activation energies are off by 7 kJ/mol (42%), which missed. In that order CCSD(T), which lacks that Ti case, is off by 6%, 16%, elevenfold, eightfold and 21%. Four more cases have no calculated rate. Nearly all the rates are of silanes and germanes, and none is of Mo, W, Ru, Rh or Ir, nor of an exchange between centres, a silylation, an addition to an oxo or a transfer of O.", "In 47 random cases with a rate, most of them small, a separate search from other random starts gave one over ten times higher in 1 (2%), by 300,000 times, and over ten times lower in 2.", "DFT refines only the potential's lowest saddle for a stage, unless that fails. ", "No site's model was checked against a measurement on a surface. So a small difference between two sites may be chance."], "molecules": {"HCl": {"spin": "singlet", "reacting_bonds": ["H–Cl 1.28 Å, order 0.99"], "dipole_D": 1.26, "symmetry_number": 1}, "Si(OH)(OSiH3)3": {"spin": "singlet", "reacting_bonds": ["Si–O 1.63 Å, order 1.34"], "charges_e": ["Si +0.61"], "dipole_D": 0.85, "symmetry_number": 1}, "H2O": {"spin": "singlet", "reacting_bonds": ["H–O 0.96 Å, order 1.00"], "dipole_D": 2.05, "symmetry_number": 2}, "SiCl(OSiH3)3": {"spin": "singlet", "reacting_bonds": ["Si–Cl 2.06 Å, order 1.12"], "charges_e": ["Si +0.57"], "dipole_D": 0.12, "symmetry_number": 3}}, "reaction_enthalpy_at_298_K_kJ_mol": {"ωB97M-V": 13.7, "PW6B95-D3(BJ)": 12.2, "PBE0-D3(BJ)": 8.3, "r²SCAN-D4": 13.7, "CCSD(T)": 16.0, "range": "7.7 kJ/mol, 60% of their mean size", "signs": "agree"}, "of_which_zero_point_kJ_mol": 4.9, "reaction_entropy_at_298_K_J_mol_K": -1.9, "ωB97M-V_reaction_free_energy_at_1_bar_kJ_mol": {"100 °C": 14.6, "200 °C": 15.2, "300 °C": 16.0, "400 °C": 16.9}, "paths": [{"whole_spin": "singlet", "tries": 200, "path": "The lowest found. A lower one may exist.", "stages": [{"saddle_between": "the reactants' complex and the products' complex, by descents on the potential, whose saddle is like this one", "imaginary_mode_cm-1": "142i", "enthalpy_over_the_free_reactants_at_298_K_kJ_mol": {"ωB97M-V": 76.8, "PW6B95-D3(BJ)": 74.5, "PBE0-D3(BJ)": 73.0, "r²SCAN-D4": 75.8, "CCSD(T)": 89.6, "range": "16.6 kJ/mol, 21% of their mean size", "signs": "agree"}, "of_which_zero_point_kJ_mol": 16.8, "entropy_at_298_K_J_mol_K": -184.5, "parting": ["H–Cl 2.03 Å, order 0.17", "Si–O 1.82 Å, order 0.77"], "forming": ["H–O 1.00 Å, order 0.82", "Si–Cl 2.50 Å, order 0.55"], "charge_on_the_first_reactants_atoms_e": -0.06, "structure_Å": "Cl 0.00 0.00 0.00; H -0.22 0.98 -1.76; O -0.91 1.69 -1.79; H -0.80 2.43 -2.40; Si -1.32 2.12 -0.06; O -0.13 2.81 0.78; Si 1.12 2.37 1.77; H 1.48 3.60 2.52; H 2.29 1.92 0.99; H 0.69 1.33 2.74; O -2.11 3.43 -0.67; Si -3.42 4.24 -0.09; H -3.45 5.57 -0.74; H -4.67 3.51 -0.42; H -3.32 4.41 1.38; O -2.52 1.34 0.67; Si -2.79 -0.07 1.51; H -4.11 0.12 2.15; H -2.85 -1.23 0.60; H -1.76 -0.26 2.57"}]}], "rates": {"°C": [100, 200, 300, 400], "log10_rate_constant_cm3_per_molecule_and_s": {"ωB97M-V": [-26.7, -24.1, -22.4, -21.2], "PW6B95-D3(BJ)": [-26.4, -23.9, -22.2, -21.0], "PBE0-D3(BJ)": [-26.2, -23.7, -22.1, -20.9], "r²SCAN-D4": [-26.5, -24.0, -22.3, -21.1], "CCSD(T)": [-28.5, -25.5, -23.6, -22.1], "range": [2.3, 1.8, 1.5, 1.2]}, "ωB97M-V_log10_chance_per_collision": [-17.3, -14.8, -13.1, -11.9], "ωB97M-V_limited_at_300_°C_by": "a saddle", "ωB97M-V_tunnelling_factor_at_the_highest_saddle": [1.0, 1.0, 1.0, 1.0]}, "run_times": ["search over shapes, conformers and spins, with the learned potential OrbMol-v2, 4 runs (2 to 18 atoms): 10 to 70 s each on 4 vCPUs (AMD EPYC, Intel Xeon).", "ωB97X-D3(BJ) relaxations and vibrations, and single points in four functionals, in PySCF, 2 runs (2 to 3 atoms): 8 to 18 s each on 4 vCPUs (AMD EPYC).", "ωB97X-D3(BJ) relaxations and vibrations, and single points in four functionals, in PySCF, 2 runs (17 to 18 atoms): 841 to 846 s each on 16 vCPUs (AMD EPYC).", "search for a reaction's path, with the learned potential OrbMol-v2, 2 runs (20 atoms): 440 to 445 s each on 16 vCPUs (Intel Xeon).", "ωB97X-D3(BJ) saddle search and vibrations, and single points in four functionals, in PySCF (20 atoms): 1,587 s on 16 vCPUs (AMD EPYC).", "CCSD(T) in a triple-zeta basis, and MP2 in that and a quadruple-zeta one, in PySCF, 3 runs (17 to 20 atoms): 2,468 to 5,563 s each on 32 vCPUs (AMD EPYC, Intel Xeon).", "CCSD(T) in a triple-zeta basis, and MP2 in that and a quadruple-zeta one, in PySCF, 2 runs (2 to 3 atoms): 4 to 5 s each on 4 vCPUs (AMD EPYC)."]}